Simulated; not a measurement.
{"material": "Pm-3m NbRh₃(110) on C2/m Al₂O₃(100)", "family": "metals on semiconductors and insulators", "design": {"substrate": "Al2O3 C2/m", "film": "NbRh3", "fit": 1}, "method": "One abrupt interface between two stoichiometric slabs in vacuum, at 0 K, with the film strained to the substrate. Indices are on the axes of each space group's standard setting. Each crystal was relaxed beforehand in r²SCAN+rVV10 in VASP. The learned potential PET-MAD ranked its faces and endings, and with D3 chose the arrangement, and but for magnetic metals and some other magnets set the film's thinning and inner displacements and each slab's far face, which DFT holds as they are. r²SCAN+rVV10 in our DFT code (PAW, 480 eV, dipole correction) relaxed up to 6 Å on each side of the interface, and the same atoms of each slab alone, for up to three pairs of endings. The values are those of the pair with the highest work of separation less the cost of its two cuts, which is the potential's less what the bare slabs gain in DFT. Band edges are those of the unstrained bulk crystals in HSE06, plus any spin–orbit shift from r²SCAN in VASP, lined up by the atoms' potentials in each slab's middle, and followed to the interface along any field there.", "check_against_measurements": {"summary": "The barriers were compared with published measurements on 249 pairs, whatever face was measured and with a pair's two barriers related by its measured gap, and were 0.45 eV off for electrons and 0.53 for holes (root mean square), with the largest misses on wide gaps. Their differences between two substrates under one metal beat predicting none, though for electrons only narrowly without the gaps of over 5 eV, but those between two metals on one substrate didn't: they were 0.44 eV off against 0.38, though 70% of those measured at 0.2 eV or more had the right sign. The works were compared with those of 62 pairs, mostly from liquid drops on ceramics or glass and then raised by 28% (the median by which the solid metals' calculated surface energies exceed their liquids' measured surface tensions), and were 0.76 J/m² too high on average, most of all on nitrides, SiC and diamond, and their differences were worse than predicting none (1.04 against 0.54 J/m²). The dipole is unchecked. Where two metals' barriers were calculated to differ by 0.65 eV or more, the measured difference was typically a third of that, so a ranking of metals is the calculation's, and may not hold in real contacts. The 25 electron barriers that were calculated at 0.6 eV or less, with 1.5 eV or more for holes, were 0.5 eV too low on average. About a fifth of the library was added after this comparison: most of its magnets, ordered alloys and semimetals, every crystal of over 24 atoms, and those with Pr, Nd or a noble gas. Eleven electron barriers with those metals, seven of them Cr's, were then 0.77 eV off, or 0.43 without Cr on BN, which was 2.2 eV too low. Three more were stopped unfinished.", "properties": {"electron barrier": {"bar": "missed, with an error in a change of substrate of 0.63 eV, against a bar of 0.40 and 1.31 for predicting no change", "least_change_taken_as_resolved": "0.65 eV"}, "hole barrier": {"bar": "missed, with an error in a change of substrate of 0.80 eV, against a bar of 0.40 and 1.71 for predicting no change", "least_change_taken_as_resolved": "0.8 eV"}}, "failed": {"a barrier's change between two metals on one substrate": "an error of 0.44 eV, against a bar of 0.40 and 0.38 for predicting no change", "work of separation": "an error in a change of 1.04 J/m², against a bar of 0.45 and 0.54 for predicting no change"}}, "known_limit": "Against measurements of liquid metals on crystals with a gap, this method's works of separation did worse than predicting no change. They are those of ideal, clean faces, and can be many times the measured ones, above all on diamond, SiC and nitrides. Our DFT code often warns that a k-mesh, which is shifted off Γ, lacks the crystal's symmetry. For 107 bulk crystals with that warning, the HSE06 gaps were within 0.1 eV of VASP's. Its effect on the slabs is untested.", "warnings": ["Nothing tests how far the two crystals would react in time, or whether this interface could be grown. Other faces, endings or oxygen contents can give very different values."], "substrate": {"formula": "Al2O3", "space_group": "C2/m", "lattice_lengths_A": [11.754, 2.903, 5.61], "face": "(100)", "cells_in_the_ending": 1, "outer_planes_before_relaxing": "AlO₂, Al at 0.9 Å, O₂ at 2.0 Å", "on_the_relaxed_bare_face": "each element's outermost atom lies at a depth of 0.0 Å for O and 0.3 Å for Al", "hse06_gap_eV": 6.64, "r2scan_rvv10_gap_without_spin_orbit_coupling_eV": 5.57, "spin_orbit_coupling_included": false, "bare_ionisation_energy_eV": 7.94, "bare_electron_affinity_eV": 1.3}, "film": {"formula": "NbRh3", "space_group": "Pm-3m", "lattice_lengths_A": [3.86, 3.86, 3.86], "face": "(110)", "cells_in_the_ending": 1, "outer_planes_before_relaxing": "Rh₂, NbRh at 1.4 Å, Rh₂ at 2.7 Å", "on_the_relaxed_bare_face": "each element's outermost atom lies at a depth of 0.0 Å for Rh and 1.2 Å for Nb", "note": "The lattice lengths are the unstrained crystal's, and the bare levels the strained film's.", "bare_work_function_eV": 4.31}, "fit": "3 cells of NbRh₃(110) on 4 of Al₂O₃(100), with [1-10] along [001], in 65.1 Å² and 220 atoms; the film is strained by +2.8% and +0.3% in the plane and −0.6% along its normal", "values": {"electron_barrier_eV": 2.5, "hole_barrier_eV": 4.14, "work_of_separation_J_per_m2": 1.28, "shortest_distance_across_A": 2.21, "interface_dipole_eV": 0.51}, "standard_errors": {"work_of_separation_J_per_m2": 0.01, "electron_barrier_eV": 0.23, "hole_barrier_eV": 0.23, "interface_dipole_eV": 0.1, "shortest_distance_across_A": 0.01}, "definitions": {"electron_barrier_eV": "The substrate's conduction edge less the Fermi level.", "hole_barrier_eV": "The Fermi level less the substrate's valence edge.", "work_of_separation_J_per_m2": "The energy to part the interface into two relaxed slabs, with the film still strained.", "shortest_distance_across_A": "The shortest distance between an atom of the substrate and one of the film.", "interface_dipole_eV": "How far joining raises the film's levels against the substrate's, from where a common vacuum level puts them.", "standard_errors": "Rough allowances for tied endings, a field in a slab, charge in r²SCAN's bands or a semimetal's gap on the k-mesh. They aren't statistical, and leave out the method's own error."}, "search": ["the learned potential PET-MAD, with D3's dispersion, relaxed 32 placings of 3 pairs of endings, and has a work of separation of 1.43 J/m² for this one", "Al₂O₃ ends, before relaxing and in one cell of its face, in AlO₂, Al at 0.9 Å, O₂ at 2.0 Å", "NbRh₃ ends, before relaxing and in one cell of its face, in Rh₂, NbRh at 1.4 Å, Rh₂ at 2.7 Å"], "other_endings": ["in the same DFT with NbRh₃ ending in NbRh, Rh₂ at 1.4 Å, NbRh at 2.7 Å, which ranks 0.01 J/m² behind: electron barrier 2.04 eV, hole barrier 4.60 eV, dipole +0.71 eV and work of separation 1.26 J/m², with a bare work function of 4.05 eV for NbRh₃ and Nb–O nearest across (its joined cell's furthest atom, of Nb, moved 0.21 Å)", "in the same DFT with NbRh₃ ending in Rh, NbRh at 1.4 Å, Rh₂ at 2.7 Å (the cut goes through a plane of Rh₂, and leaves it partly filled, with Rh), which ranks 0.61 J/m² behind: electron barrier 2.52 eV, hole barrier 4.12 eV, dipole +0.31 eV and work of separation 0.97 J/m², with a bare work function of 4.13 eV for NbRh₃ and Rh–O nearest across (its joined cell's furthest atom, of Rh, moved 0.47 Å)", "another pair of endings ties with the first, in this ranking or in the potential's alone, so its values could have come first"], "bonding": "shortest distance across 2.21 Å (Rh–O, the film's atom first); contacts within 1.17 times their covalent radii and 0.7 Å of both atoms' shortest: Rh–O 9.2 per nm² at 2.21–2.35 Å, Rh–Al 6.1 per nm² at 2.75 Å", "structure": {"cell_A": [[0.0, 5.61, 0.0], [-11.611, 0.0, 0.0], [0.0, 0.0, 50.4]], "symbols": "O O Al Al O O Al Al O O O O Al Al O O Al Al O O O O Al Al O O Al Al O O O O Al Al O O Al Al O O O O Al Al O O Al Al O O O O Al Al O O Al Al O O O O Al Al O O Al Al O O O O Al Al O O Al Al O O O O Al Al O O Al Al O O O O Al Al O O Al Al O O O O Al Al O O Al Al O O O O Al Al O O Al Al O O O O Al Al O O Al Al O O O O Al Al O O Al Al O O O O Al Al O O Al Al O O O O Al Al O O Al Al O O Nb Rh Rh Rh Nb Rh Rh Rh Nb Rh Rh Rh Nb Rh Rh Rh Nb Rh Rh Rh Nb Rh Rh Rh Nb Rh Rh Rh Nb Rh Rh Rh Nb Rh Rh Rh Nb Rh Rh Rh Nb Rh Rh Rh Nb Rh Rh Rh Nb Rh Rh Rh Nb Rh Rh Rh Nb Rh Rh Rh", "substrate_atoms": 160, "positions_from_the_learned_potential_A": [[-7.26, 1.14, 7.67], [-7.26, 4.31, 7.7], [-8.71, 5.53, 7.93], [-7.26, 2.72, 8.51], [-8.71, 2.7, 9.52], [-8.71, 5.56, 9.75], [-7.26, 5.52, 10.72], [-8.71, 2.8, 11.41], [-7.26, 3.97, 11.5], [-7.26, 1.45, 11.6], [-8.71, 2.64, 13.35], [-5.81, 0.11, 13.48], [-7.26, 1.28, 13.52], [-8.71, 4.16, 14.29], [-7.26, 4.11, 15.27], [-7.26, 1.41, 15.38], [-8.71, 1.36, 16.36], [-7.26, 4.23, 17.13], [-8.71, 5.41, 17.17], [-5.81, 2.88, 17.3], [-7.26, 4.06, 19.05], [-7.26, 1.53, 19.18], [-8.71, 2.71, 19.22], [-7.26, 5.59, 19.99], [-8.71, 5.54, 20.97], [-8.71, 2.83, 21.08], [-7.26, 2.78, 22.06], [-8.71, 0.05, 22.83], [-7.26, 1.23, 22.87], [-7.26, 4.31, 23.0], [-8.71, 5.48, 24.77], [-5.8, 2.96, 24.88], [-7.26, 4.13, 24.91], [-8.71, 1.4, 25.68], [-7.25, 1.37, 26.65], [-7.25, 4.23, 26.79], [-5.81, 4.21, 27.78], [-7.3, 1.4, 28.5], [-5.81, 2.65, 28.63], [-5.81, 0.15, 28.66], [-4.35, 1.14, 7.67], [-4.35, 4.31, 7.7], [-5.81, 5.53, 7.93], [-4.35, 2.72, 8.51], [-5.81, 2.7, 9.52], [-5.8, 5.56, 9.75], [-4.35, 5.52, 10.72], [-5.8, 2.8, 11.41], [-4.35, 3.97, 11.5], [-4.35, 1.45, 11.6], [-5.81, 2.64, 13.35], [-2.9, 0.11, 13.48], [-4.35, 1.28, 13.52], [-5.81, 4.16, 14.29], [-4.35, 4.11, 15.27], [-4.35, 1.41, 15.38], [-5.81, 1.36, 16.36], [-4.35, 4.23, 17.13], [-5.81, 5.41, 17.17], [-2.9, 2.88, 17.3], [-4.35, 4.06, 19.05], [-4.35, 1.53, 19.18], [-5.81, 2.71, 19.22], [-4.35, 5.59, 19.99], [-5.81, 5.54, 20.97], [-5.81, 2.83, 21.08], [-4.35, 2.78, 22.06], [-5.81, 0.05, 22.83], [-4.35, 1.23, 22.87], [-4.35, 4.31, 23.0], [-5.8, 5.48, 24.77], [-2.9, 2.96, 24.9], [-4.36, 4.13, 24.91], [-5.8, 1.4, 25.67], [-4.35, 1.37, 26.69], [-4.36, 4.24, 26.81], [-2.9, 4.21, 27.76], [-4.37, 1.4, 28.55], [-2.9, 2.65, 28.61], [-2.9, 0.15, 28.63], [-1.45, 1.14, 7.67], [-1.45, 4.31, 7.7], [-2.9, 5.53, 7.93], [-1.45, 2.72, 8.51], [-2.9, 2.7, 9.52], [-2.9, 5.56, 9.75], [-1.45, 5.52, 10.72], [-2.9, 2.8, 11.41], [-1.45, 3.97, 11.5], [-1.45, 1.45, 11.6], [-2.9, 2.64, 13.35], [-0.0, 0.11, 13.48], [-1.45, 1.28, 13.52], [-2.9, 4.16, 14.29], [-1.45, 4.11, 15.27], [-1.45, 1.41, 15.38], [-2.9, 1.36, 16.36], [-1.45, 4.23, 17.13], [-2.9, 5.41, 17.17], [-0.0, 2.88, 17.3], [-1.45, 4.06, 19.05], [-1.45, 1.53, 19.18], [-2.9, 2.71, 19.22], [-1.45, 5.59, 19.99], [-2.9, 5.54, 20.97], [-2.9, 2.83, 21.08], [-1.45, 2.78, 22.06], [-2.9, 0.05, 22.83], [-1.45, 1.23, 22.87], [-1.45, 4.31, 23.0], [-2.9, 5.48, 24.78], [-0.01, 2.96, 24.88], [-1.45, 4.14, 24.91], [-2.9, 1.41, 25.7], [-1.44, 1.37, 26.69], [-1.44, 4.24, 26.81], [-11.6, 4.21, 27.78], [-1.43, 1.4, 28.56], [-11.6, 2.65, 28.64], [-11.6, 0.15, 28.66], [-10.16, 1.14, 7.67], [-10.16, 4.31, 7.7], [-11.61, 5.53, 7.93], [-10.16, 2.72, 8.51], [-11.61, 2.7, 9.52], [-11.61, 5.56, 9.75], [-10.16, 5.52, 10.72], [-11.61, 2.8, 11.41], [-10.16, 3.97, 11.5], [-10.16, 1.45, 11.6], [-11.61, 2.64, 13.35], [-8.71, 0.11, 13.48], [-10.16, 1.28, 13.52], [0.0, 4.16, 14.29], [-10.16, 4.11, 15.27], [-10.16, 1.41, 15.38], [0.0, 1.36, 16.36], [-10.16, 4.23, 17.13], [0.0, 5.41, 17.17], [-8.71, 2.88, 17.3], [-10.16, 4.06, 19.05], [-10.16, 1.53, 19.18], [0.0, 2.71, 19.22], [-10.16, 5.59, 19.99], [0.0, 5.54, 20.97], [0.0, 2.83, 21.08], [-10.16, 2.78, 22.06], [0.0, 0.05, 22.83], [-10.16, 1.23, 22.87], [-10.16, 4.31, 23.0], [-0.01, 5.48, 24.77], [-8.71, 2.96, 24.88], [-10.16, 4.13, 24.91], [-0.0, 1.4, 25.67], [-10.17, 1.37, 26.65], [-10.16, 4.23, 26.79], [-8.71, 4.21, 27.77], [-10.12, 1.4, 28.5], [-8.71, 2.65, 28.58], [-8.7, 0.15, 28.61], [-4.82, 1.4, 42.64], [-4.82, 4.2, 42.73], [-6.76, 2.77, 41.59], [-6.76, 0.02, 41.58], [-4.82, 4.21, 40.16], [-4.82, 1.4, 40.15], [-6.76, 5.6, 38.81], [-6.75, 2.81, 38.8], [-4.82, 1.4, 37.45], [-4.82, 4.21, 37.45], [-6.76, 2.8, 36.09], [-6.76, 5.61, 36.09], [-4.83, 4.21, 34.72], [-4.83, 1.4, 34.76], [-6.77, 0.0, 33.39], [-6.77, 2.8, 33.39], [-4.82, 1.4, 32.02], [-4.8, 4.2, 32.13], [-6.68, 2.78, 30.78], [-6.68, 0.01, 30.78], [-8.69, 1.4, 42.64], [-8.69, 4.2, 42.73], [-10.63, 2.77, 41.59], [-10.63, 0.02, 41.58], [-8.69, 4.21, 40.16], [-8.69, 1.4, 40.15], [-10.63, 5.6, 38.81], [-10.63, 2.81, 38.8], [-8.69, 1.4, 37.45], [-8.69, 4.21, 37.45], [-10.63, 2.8, 36.09], [-10.63, 5.61, 36.09], [-8.69, 4.21, 34.7], [-8.69, 1.4, 34.74], [-10.61, 0.0, 33.39], [-10.61, 2.8, 33.39], [-8.69, 1.4, 31.97], [-8.69, 4.21, 32.06], [-10.7, 2.78, 30.78], [-10.7, 0.01, 30.78], [-0.95, 1.4, 42.64], [-0.95, 4.2, 42.73], [-2.89, 2.77, 41.59], [-2.88, 0.02, 41.58], [-0.95, 4.21, 40.16], [-0.95, 1.4, 40.15], [-2.88, 5.6, 38.81], [-2.88, 2.81, 38.8], [-0.95, 1.4, 37.45], [-0.95, 4.21, 37.45], [-2.89, 2.8, 36.09], [-2.89, 5.61, 36.09], [-0.94, 4.21, 34.72], [-0.94, 1.4, 34.75], [-2.88, 5.61, 33.41], [-2.88, 2.8, 33.41], [-0.96, 1.4, 32.02], [-0.97, 4.21, 32.13], [-2.89, 2.76, 30.8], [-2.89, 0.04, 30.81]], "relaxed_positions_A": [[-7.26, 1.14, 7.67], [-7.26, 4.31, 7.7], [-8.71, 5.53, 7.93], [-7.26, 2.72, 8.51], [-8.71, 2.7, 9.52], [-8.71, 5.56, 9.75], [-7.26, 5.52, 10.72], [-8.71, 2.8, 11.41], [-7.26, 3.97, 11.5], [-7.26, 1.45, 11.6], [-8.71, 2.64, 13.35], [-5.81, 0.11, 13.48], [-7.26, 1.28, 13.52], [-8.71, 4.16, 14.29], [-7.26, 4.11, 15.27], [-7.26, 1.41, 15.38], [-8.71, 1.36, 16.36], [-7.26, 4.23, 17.13], [-8.71, 5.41, 17.17], [-5.81, 2.88, 17.3], [-7.26, 4.06, 19.05], [-7.26, 1.53, 19.18], [-8.71, 2.71, 19.22], [-7.26, 5.59, 19.99], [-8.71, 5.54, 20.97], [-8.71, 2.83, 21.08], [-7.26, 2.78, 22.06], [-8.71, 0.05, 22.83], [-7.26, 1.23, 22.87], [-7.26, 4.31, 23.0], [-8.71, 5.48, 24.76], [-5.8, 2.95, 24.87], [-7.26, 4.13, 24.93], [-8.71, 1.4, 25.69], [-7.25, 1.37, 26.65], [-7.25, 4.23, 26.79], [-5.81, 4.21, 27.79], [-7.3, 1.4, 28.51], [-5.81, 2.65, 28.64], [-5.81, 0.15, 28.67], [-4.35, 1.14, 7.67], [-4.35, 4.31, 7.7], [-5.81, 5.53, 7.93], [-4.35, 2.72, 8.51], [-5.81, 2.7, 9.52], [-5.8, 5.56, 9.75], [-4.35, 5.52, 10.72], [-5.8, 2.8, 11.41], [-4.35, 3.97, 11.5], [-4.35, 1.45, 11.6], [-5.81, 2.64, 13.35], [-2.9, 0.11, 13.48], [-4.35, 1.28, 13.52], [-5.81, 4.16, 14.29], [-4.35, 4.11, 15.27], [-4.35, 1.41, 15.38], [-5.81, 1.36, 16.36], [-4.35, 4.23, 17.13], [-5.81, 5.41, 17.17], [-2.9, 2.88, 17.3], [-4.35, 4.06, 19.05], [-4.35, 1.53, 19.18], [-5.81, 2.71, 19.22], [-4.35, 5.59, 19.99], [-5.81, 5.54, 20.97], [-5.81, 2.83, 21.08], [-4.35, 2.78, 22.06], [-5.81, 0.05, 22.83], [-4.35, 1.23, 22.87], [-4.35, 4.31, 23.0], [-5.8, 5.48, 24.76], [-2.9, 2.96, 24.89], [-4.36, 4.13, 24.93], [-5.8, 1.41, 25.69], [-4.36, 1.38, 26.69], [-4.36, 4.23, 26.8], [-2.9, 4.21, 27.76], [-4.38, 1.4, 28.56], [-2.9, 2.65, 28.61], [-2.9, 0.15, 28.63], [-1.45, 1.14, 7.67], [-1.45, 4.31, 7.7], [-2.9, 5.53, 7.93], [-1.45, 2.72, 8.51], [-2.9, 2.7, 9.52], [-2.9, 5.56, 9.75], [-1.45, 5.52, 10.72], [-2.9, 2.8, 11.41], [-1.45, 3.97, 11.5], [-1.45, 1.45, 11.6], [-2.9, 2.64, 13.35], [0.0, 0.11, 13.48], [-1.45, 1.28, 13.52], [-2.9, 4.16, 14.29], [-1.45, 4.11, 15.27], [-1.45, 1.41, 15.38], [-2.9, 1.36, 16.36], [-1.45, 4.23, 17.13], [-2.9, 5.41, 17.17], [0.0, 2.88, 17.3], [-1.45, 4.06, 19.05], [-1.45, 1.53, 19.18], [-2.9, 2.71, 19.22], [-1.45, 5.59, 19.99], [-2.9, 5.54, 20.97], [-2.9, 2.83, 21.08], [-1.45, 2.78, 22.06], [-2.9, 0.05, 22.83], [-1.45, 1.23, 22.87], [-1.45, 4.31, 23.0], [-2.9, 5.49, 24.77], [-0.01, 2.95, 24.87], [-1.45, 4.13, 24.93], [-2.9, 1.41, 25.71], [-1.45, 1.38, 26.69], [-1.44, 4.23, 26.8], [-11.6, 4.21, 27.8], [-1.43, 1.4, 28.56], [-11.6, 2.65, 28.64], [-11.6, 0.15, 28.67], [-10.16, 1.14, 7.67], [-10.16, 4.31, 7.7], [-11.61, 5.53, 7.93], [-10.16, 2.72, 8.51], [-11.61, 2.7, 9.52], [-11.61, 5.56, 9.75], [-10.16, 5.52, 10.72], [-11.61, 2.8, 11.41], [-10.16, 3.97, 11.5], [-10.16, 1.45, 11.6], [-11.61, 2.64, 13.35], [-8.71, 0.11, 13.48], [-10.16, 1.28, 13.52], [0.0, 4.16, 14.29], [-10.16, 4.11, 15.27], [-10.16, 1.41, 15.38], [0.0, 1.36, 16.36], [-10.16, 4.23, 17.13], [0.0, 5.41, 17.17], [-8.71, 2.88, 17.3], [-10.16, 4.06, 19.05], [-10.16, 1.53, 19.18], [0.0, 2.71, 19.22], [-10.16, 5.59, 19.99], [0.0, 5.54, 20.97], [0.0, 2.83, 21.08], [-10.16, 2.78, 22.06], [0.0, 0.05, 22.83], [-10.16, 1.23, 22.87], [-10.16, 4.31, 23.0], [-0.01, 5.48, 24.76], [-8.71, 2.96, 24.87], [-10.16, 4.13, 24.93], [-0.01, 1.41, 25.69], [-10.17, 1.37, 26.65], [-10.17, 4.23, 26.79], [-8.71, 4.21, 27.78], [-10.12, 1.4, 28.51], [-8.71, 2.65, 28.57], [-8.71, 0.15, 28.6], [-4.82, 1.4, 42.67], [-4.83, 4.2, 42.76], [-6.76, 2.77, 41.62], [-6.76, 0.02, 41.62], [-4.83, 4.21, 40.2], [-4.82, 1.4, 40.19], [-6.76, 5.6, 38.84], [-6.76, 2.8, 38.84], [-4.82, 1.4, 37.48], [-4.82, 4.21, 37.48], [-6.76, 2.8, 36.13], [-6.76, 5.61, 36.13], [-4.83, 4.21, 34.76], [-4.83, 1.4, 34.78], [-6.77, 0.01, 33.43], [-6.77, 2.79, 33.42], [-4.81, 1.4, 32.03], [-4.8, 4.21, 32.16], [-6.69, 2.79, 30.81], [-6.69, 0.01, 30.81], [-8.7, 1.4, 42.67], [-8.7, 4.2, 42.76], [-10.63, 2.77, 41.62], [-10.63, 0.02, 41.62], [-8.7, 4.21, 40.2], [-8.7, 1.4, 40.19], [-10.63, 5.6, 38.84], [-10.63, 2.8, 38.84], [-8.69, 1.4, 37.48], [-8.69, 4.21, 37.48], [-10.63, 2.8, 36.13], [-10.63, 5.61, 36.13], [-8.69, 4.21, 34.73], [-8.69, 1.4, 34.76], [-10.62, 0.01, 33.43], [-10.62, 2.79, 33.42], [-8.69, 1.4, 32.01], [-8.7, 4.21, 32.1], [-10.7, 2.79, 30.81], [-10.7, 0.01, 30.81], [-0.95, 1.4, 42.67], [-0.96, 4.2, 42.76], [-2.89, 2.77, 41.62], [-2.89, 0.02, 41.62], [-0.96, 4.21, 40.2], [-0.95, 1.4, 40.19], [-2.89, 5.6, 38.84], [-2.89, 2.8, 38.84], [-0.95, 1.4, 37.48], [-0.95, 4.21, 37.48], [-2.89, 2.8, 36.13], [-2.89, 5.61, 36.13], [-0.95, 4.21, 34.76], [-0.95, 1.4, 34.78], [-2.89, 5.62, 33.44], [-2.89, 2.79, 33.44], [-0.96, 1.4, 32.03], [-0.97, 4.21, 32.16], [-2.89, 2.76, 30.82], [-2.89, 0.04, 30.83]], "largest_force_eV_per_A": 0.068}, "run_times": ["structure search with the learned potential PET-MAD and D3 (220 atoms): 773 s on 16 vCPUs (AMD EPYC).", "r²SCAN+rVV10 potentials and edges of a bulk crystal in our DFT code (10 atoms): 5 s on 16 vCPUs (Intel Xeon).", "HSE06 band edges of a bulk crystal in our DFT code (10 atoms): 27 s on 16 vCPUs (Intel Xeon).", "r²SCAN+rVV10 relaxation of a slab in our DFT code, 7 runs (60 to 220 atoms): 63 to 1,504 s each on 16 vCPUs (AMD EPYC).", "r²SCAN+rVV10 single point of a slab in our DFT code, 3 runs (220 atoms): 281 to 358 s each on 60 vCPUs (AMD EPYC).", "r²SCAN+rVV10 single point of a slab in our DFT code, 4 runs (60 to 160 atoms): 61 to 184 s each on 16 vCPUs (AMD EPYC)."]}